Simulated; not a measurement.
{"formula": "RbNaReH9", "space_group": "Pnma", "property": "orbital make-up of the electronic states", "method": {"name": "r²SCAN, with Löwdin's projections of the states", "program": "our DFT code", "known_error": "In our tests on 61 crystals, our DFT code and VASP agreed within 0.05 eV on a centre and 1 point on a share nine times in ten, but another choice of orbitals often changes a share by 10 to 60% of itself, and typically moves a centre by 0.1 eV, or by 0.3 for an early metal's d and 0.7 for a metal's p."}, "notes": ["Our DFT code projects the states on free atoms' orbitals, made orthogonal by Löwdin's method, and our own script averages over energy, so counts and shares are approximate.", "A shell's centre is the mean energy of the middle 80% of its filled states, over all its element's atoms, and its marks are the means around their 10% and 90% points. Its count includes its share of the bonds, so a formally empty shell has one too.", "Energies are from the valence-band top, and states are counted down to −12 eV, or −17 for Rb 4p. A shell may have gaps between its marks, so its centre is a mean and needn't be a level. Weight in a distant band can pull a mark far out, and the centre too.", "The shares of the highest filled and the lowest empty state are means over any states that are degenerate with them. Those within 0.3 eV can differ, since a flatter band nearby can outweigh that state.", "The rest of the states lies in shells that aren't named, such as most elements' outer s, or in no orbital, as between the atoms. Most metals' empty p shells aren't projected on, so their neighbours' counts and shares take in part of that weight.", "These states are calculated without spin–orbit coupling, which would split Rb 4p and Re 5d.", "The remaining notes are on the crystal's structure and ground state.", "The gap in r²SCAN is typically 20 to 30% too narrow, by our tests.", "With spin–orbit coupling a gap in r²SCAN is usually too narrow, so it needn't be nearer the real one than the gap without."], "structure": {"cell": {"a": 9.413, "b": 5.567, "c": 10.081}, "sites": [["Rb", "4c", 0.021, 0.25, 0.1751], ["Na", "4c", 0.1347, 0.25, 0.5764], ["Re", "4c", 0.279, 0.25, 0.8852], ["H", "4c", 0.1029, 0.25, 0.8654], ["H", "4c", 0.3392, 0.25, 0.042], ["H", "4c", 0.3869, 0.25, 0.755], ["H", "8d", 0.0926, 0.5377, 0.4016], ["H", "8d", 0.2008, 0.0271, 0.9739], ["H", "8d", 0.2315, 0.0373, 0.7734]], "relaxed_in": "r²SCAN", "starting_structure": "a guess, made by putting other elements into another crystal's structure, and relaxing or resizing it with learned potentials"}, "values": {"filled_shells": {"Rb 4p": {"electrons_per_atom": 6.0, "centre_eV": -8.38, "lower_mark_eV": -8.5, "upper_mark_eV": -8.2}, "Re 5d": {"electrons_per_atom": 6.1, "centre_eV": -1.17, "lower_mark_eV": -1.8, "upper_mark_eV": -0.2}, "H 1s": {"electrons_per_atom": 1.2, "centre_eV": -1.19, "lower_mark_eV": -4.1, "upper_mark_eV": -0.1}}, "shares_within_0.3_eV_of_the_valence_band_top_percent": {"H 1s": 66, "Re 5d": 31, "the rest": 3}, "shares_within_0.3_eV_of_the_conduction_band_bottom_percent": {"H 1s": 42, "Re 5d": 30, "the rest": 28}, "shares_of_the_highest_filled_state_percent": {"H 1s": 82, "Re 5d": 14, "the rest": 4}, "shares_of_the_lowest_empty_state_percent": {"H 1s": 42, "Re 5d": 30, "the rest": 28}}, "ground_state": {"method": "r²SCAN", "program": "our DFT code", "energy_above_hull_meV_per_atom": 0, "magnetic_order": "none"}, "notes_on_the_results": {"notes": ["The highest energy at which Rb 4p holds most of the states is −8.24 eV, and the next band begins 2.50 eV above that."]}, "run_times": {"this_property": ["Our DFT code, r²SCAN single point with density of states (48 atoms, 45 k-points, 360-point k-mesh for the density of states): 80 s on 16 vCPUs (Intel Xeon)."]}}